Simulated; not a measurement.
{"material": "amorphous Si₃₄Y₂₈Ta₂₇Al₁₁ oxide", "family": "silicate, aluminate and oxynitride glasses", "design": {"Al": 11, "Mg": 0, "Sr": 0, "La": 0, "Y": 28, "Sc": 0, "Ta": 27, "Ti": 0, "nitrogen": 0}, "nominal_atomic_percent": {"Si": 11.56, "Y": 9.52, "Ta": 9.18, "Al": 3.74, "O": 65.99}, "method": "One small cell of this glass, which a learned potential quenched from the melt. r²SCAN in the DFT code relaxed the atoms without spin, in a cell whose volume the potential had set, and HSE06 was run on the result. A gap lies between a cell's highest filled and lowest empty levels at Γ, so tail and defect states count. The formation energy is from the elements' crystals and O₂ and N₂ molecules, with no correction. The quench is many orders of magnitude faster than any real melt's, and the glass has no hydrogen or pores, so a deposited film may be denser or lighter. This composition may crystallise or unmix when it is really melted.", "check_against_measurements": "None of these values has been checked against measurements.", "atoms_in_the_cell": {"Al": 3, "O": 52, "Si": 9, "Ta": 7, "Y": 8}, "shows_crystalline_order": false, "formation_energy_ev_per_atom": -3.201, "r2scan_gap_ev": 3.875, "hse06_gap_ev": 5.029, "relaxation": {"converged": true, "steps": 7, "energy_change_ev": -0.198, "largest_force_left_ev_per_angstrom": 0.059}, "structure_from_the_learned_potential": {"cubic_cell_side_angstrom": 10.339, "positions_angstrom": {"Al": [[9.623, 6.281, 0.214], [4.766, 0.347, 2.25], [4.342, 2.658, 6.686]], "O": [[8.566, 3.56, 5.623], [0.424, 5.588, 6.451], [3.734, 8.53, 8.327], [8.07, 10.219, 0.023], [6.217, 9.761, 8.569], [7.459, 8.02, 3.634], [9.574, 7.508, 5.118], [3.474, 2.931, 5.185], [3.271, 9.894, 2.663], [4.897, 6.705, 0.38], [6.712, 3.381, 3.717], [7.24, 7.112, 8.667], [2.488, 7.788, 0.569], [4.894, 7.692, 3.754], [10.242, 0.212, 4.313], [0.669, 3.837, 8.286], [1.022, 9.445, 9.34], [0.844, 10.004, 1.479], [10.298, 4.901, 0.98], [6.068, 4.394, 1.239], [10.202, 7.772, 0.757], [5.937, 10.212, 3.451], [1.517, 2.264, 10.147], [7.936, 6.066, 0.656], [4.763, 0.955, 6.857], [7.184, 1.514, 5.72], [7.174, 4.214, 9.0], [0.962, 8.405, 6.733], [1.18, 5.525, 4.026], [9.953, 3.319, 3.109], [8.333, 9.82, 6.881], [6.375, 1.789, 9.559], [2.105, 6.01, 8.634], [0.947, 1.302, 7.829], [7.356, 6.545, 5.836], [5.934, 8.873, 5.713], [4.878, 5.91, 8.289], [5.392, 10.21, 0.712], [4.496, 2.078, 2.362], [8.684, 5.542, 3.733], [9.857, 6.234, 8.774], [8.65, 1.964, 8.227], [5.79, 3.695, 6.258], [2.286, 0.523, 5.303], [4.666, 5.196, 3.928], [1.877, 1.87, 3.215], [8.64, 2.665, 0.339], [3.055, 6.809, 5.809], [3.158, 2.837, 7.982], [3.263, 4.645, 1.841], [1.649, 8.196, 3.742], [0.846, 2.845, 5.442]], "Si": [[1.107, 8.708, 0.44], [6.042, 8.751, 4.037], [6.543, 0.189, 10.002], [0.717, 5.408, 8.06], [7.703, 2.705, 9.321], [1.681, 2.597, 8.552], [8.223, 6.901, 4.5], [2.181, 2.082, 4.813], [6.996, 3.101, 5.3]], "Ta": [[1.469, 10.151, 3.332], [1.306, 7.157, 5.339], [4.915, 3.869, 2.608], [3.613, 7.006, 9.274], [6.418, 10.318, 6.8], [10.144, 4.347, 4.63], [6.463, 5.862, 9.735]], "Y": [[8.819, 7.72, 7.312], [8.246, 4.182, 1.894], [9.504, 1.301, 6.203], [2.344, 9.921, 7.41], [1.403, 3.501, 1.631], [9.923, 0.83, 9.896], [5.138, 6.117, 5.884], [3.377, 6.864, 2.569]]}}, "structure_relaxed_by_dft": {"cubic_cell_side_angstrom": 10.339, "positions_angstrom": {"Al": [[9.64, 6.28, 0.234], [4.767, 0.349, 2.258], [4.331, 2.664, 6.663]], "O": [[8.549, 3.57, 5.609], [0.383, 5.628, 6.474], [3.707, 8.504, 8.329], [8.049, 10.191, 0.004], [6.202, 9.766, 8.57], [7.445, 8.003, 3.595], [9.59, 7.542, 5.065], [3.472, 2.933, 5.153], [3.293, 9.876, 2.706], [4.921, 6.731, 0.366], [6.686, 3.37, 3.705], [7.235, 7.098, 8.652], [2.512, 7.797, 0.582], [4.888, 7.739, 3.892], [10.271, 0.214, 4.329], [0.642, 3.838, 8.291], [1.058, 9.484, 9.367], [0.85, 9.976, 1.517], [10.325, 4.9, 1.007], [6.062, 4.398, 1.222], [10.226, 7.783, 0.739], [5.966, 10.229, 3.448], [1.486, 2.269, 10.135], [7.943, 6.029, 0.636], [4.841, 1.005, 6.839], [7.207, 1.506, 5.691], [7.111, 4.205, 8.985], [0.935, 8.369, 6.759], [1.158, 5.518, 4.052], [9.977, 3.316, 3.112], [8.412, 9.832, 6.93], [6.328, 1.775, 9.618], [2.074, 6.001, 8.664], [0.884, 1.299, 7.827], [7.382, 6.53, 5.797], [6.046, 8.908, 5.747], [4.856, 5.904, 8.29], [5.37, 10.131, 0.727], [4.525, 2.091, 2.328], [8.696, 5.535, 3.707], [9.836, 6.234, 8.793], [8.557, 1.952, 8.224], [5.784, 3.702, 6.231], [2.285, 0.527, 5.362], [4.712, 5.253, 3.884], [1.882, 1.843, 3.229], [8.604, 2.675, 0.322], [3.041, 6.786, 5.828], [3.115, 2.804, 7.945], [3.277, 4.674, 1.835], [1.685, 8.188, 3.768], [0.846, 2.862, 5.437]], "Si": [[1.135, 8.713, 0.447], [6.083, 8.786, 4.061], [6.509, 0.17, 10.024], [0.688, 5.411, 8.069], [7.636, 2.702, 9.333], [1.642, 2.588, 8.543], [8.243, 6.905, 4.46], [2.178, 2.065, 4.824], [6.991, 3.093, 5.281]], "Ta": [[1.467, 10.127, 3.342], [1.311, 7.146, 5.348], [4.918, 3.878, 2.573], [3.598, 6.984, 9.27], [6.477, 0.018, 6.839], [10.129, 4.335, 4.614], [6.47, 5.867, 9.724]], "Y": [[8.86, 7.702, 7.251], [8.239, 4.168, 1.895], [9.492, 1.318, 6.173], [2.3, 9.903, 7.452], [1.453, 3.49, 1.619], [9.849, 0.831, 9.854], [5.153, 6.11, 5.831], [3.469, 6.922, 2.566]]}}, "run_times": ["a learned potential's quench at 7 K/ps in LAMMPS, 4 melts to a run, 4 runs (400 to 402 atoms): 4,019 to 4,699 s each on 4 vCPUs (AMD EPYC).", "a learned potential's quench of 6 small cells in LAMMPS (79 atoms): 292 s on 4 vCPUs (AMD EPYC).", "r²SCAN relaxation, 6 runs (79 to 82 atoms): 49 to 76 s each on 16 vCPUs (AMD EPYC, Intel Xeon).", "r²SCAN single point, 6 runs (79 to 82 atoms): 7 to 12 s each on 16 vCPUs (AMD EPYC).", "HSE06 single point, 6 runs (79 to 82 atoms): 16 to 39 s each on 16 vCPUs (AMD EPYC, Intel Xeon)."]}